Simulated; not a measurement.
{"material": "P6₃/mmc WSe₂(0001) on Amm2 BaTiO₃(100)", "family": "junctions of semiconductors and insulators", "design": {"substrate": "BaTiO3 Amm2", "film": "WSe2", "fit": 1}, "method": "One abrupt interface between two stoichiometric slabs in vacuum, at 0 K, with the film strained to the substrate. Indices are on the axes of each space group's standard setting. Each crystal was relaxed beforehand in r²SCAN+rVV10 in VASP. The learned potential PET-MAD ranked its faces and endings, and with D3 chose the arrangement, and but for magnetic metals and some other magnets set the film's thinning and inner displacements and each slab's far face, which DFT holds as they are. r²SCAN+rVV10 in our DFT code (PAW, 480 eV, dipole correction) relaxed up to 6 Å on each side of the interface, and the same atoms of each slab alone, for up to three pairs of endings. The values are those of the pair with the highest work of separation less the cost of its two cuts, which is the potential's less what the bare slabs gain in DFT. Band edges are those of the unstrained bulk crystals in HSE06, plus any spin–orbit shift from r²SCAN in VASP, lined up by the atoms' potentials in each slab's middle, and followed to the interface along any field there.", "check_against_measurements": {"summary": "The valence offsets were compared with published measurements on 103 pairs, whatever face was measured, and the conduction offsets on 40, many of them derived from measured gaps. They were 0.91 and 0.93 eV off (root mean square). Half of the valence offsets were within 0.38 eV, but 19 missed by over 1 eV, and the worst by 3.9 eV. Sorted afterwards, those with a face that is said to be made neutral by a partly filled plane, or with a warning of a field, did no better than predicting no change, and those with a gap of over 6 eV were about 1.2 eV off. The work and the dipole are unchecked. About a fifth of the library was added after this comparison: most of its magnets, ordered alloys and semimetals, every crystal of over 24 atoms, and those with Pr, Nd or a noble gas.", "properties": {"valence offset": {"bar": "missed, with a mean error in a change of 0.92 eV, against a bar of 0.35 and 1.76 for predicting no change", "least_change_taken_as_resolved": "0.95 eV"}, "conduction offset": {"bar": "missed, with a mean error in a change of 0.70 eV, against a bar of 0.35 and 1.42 for predicting no change", "least_change_taken_as_resolved": "0.95 eV"}}}, "warnings": ["Nothing tests how far the two crystals would react in time, or whether this interface could be grown. Other faces, endings or oxygen contents can give very different values."], "caution": "Some of these results are doubtful; see the notes after them.", "substrate": {"formula": "BaTiO3", "space_group": "Amm2", "lattice_lengths_A": [3.972, 5.668, 5.683], "face": "(100)", "cells_in_the_ending": 1, "outer_planes_before_relaxing": "TiO₂, BaO at 2.0 Å", "on_the_relaxed_bare_face": "each element's outermost atom lies at a depth of 0.0 Å for O, 0.1 Å for Ti and 1.9 Å for Ba", "hse06_gap_eV": 3.52, "r2scan_rvv10_gap_without_spin_orbit_coupling_eV": 2.44, "spin_orbit_coupling_included": true, "bare_ionisation_energy_eV": 7.52, "bare_electron_affinity_eV": 4.0}, "film": {"formula": "WSe2", "space_group": "P6_3/mmc", "lattice_lengths_A": [3.299, 3.299, 13.083], "face": "(0001)", "cells_in_the_ending": 1, "outer_planes_before_relaxing": "Se, W at 1.7 Å", "on_the_relaxed_bare_face": "each element's outermost atom lies at a depth of 0.0 Å for Se and 1.6 Å for W", "note": "The lattice lengths are the unstrained crystal's, and the bare levels the strained film's.", "hse06_gap_eV": 1.42, "r2scan_rvv10_gap_without_spin_orbit_coupling_eV": 1.12, "spin_orbit_coupling_included": true, "bare_ionisation_energy_eV": 5.18, "bare_electron_affinity_eV": 3.76}, "fit": "5 cells of WSe₂(0001) on 3 of BaTiO₃(100), with [1-100] along [001], in 48.3 Å² and 135 atoms; the film is strained by +3.1% and −0.5% in the plane and −0.2% along its normal", "values": {"valence_offset_eV": 1.97, "conduction_offset_eV": -0.13, "work_of_separation_J_per_m2": 0.51, "shortest_distance_across_A": 2.94, "interface_dipole_eV": -0.37, "alignment": "between types I and II, as the two conduction edges are nearly level"}, "standard_errors": {}, "definitions": {"valence_offset_eV": "The film's valence edge less the substrate's.", "conduction_offset_eV": "The film's conduction edge less the substrate's.", "work_of_separation_J_per_m2": "The energy to part the interface into two relaxed slabs, with the film still strained.", "shortest_distance_across_A": "The shortest distance between an atom of the substrate and one of the film.", "interface_dipole_eV": "How far joining raises the film's levels against the substrate's, from where a common vacuum level puts them."}, "search": ["the learned potential PET-MAD, with D3's dispersion, relaxed 32 placings of 2 pairs of endings, and has a work of separation of 0.53 J/m² for this one", "BaTiO₃ ends, before relaxing and in one cell of its face, in TiO₂, BaO at 2.0 Å", "WSe₂ ends, before relaxing and in one cell of its face, in Se, W at 1.7 Å"], "other_endings": ["in the same DFT with BaTiO₃ ending in BaO, TiO₂ at 2.0 Å, which ranks 0.10 J/m² behind: valence offset −0.54 eV, conduction offset −2.64 eV, dipole +0.73 eV and work of separation 0.41 J/m², with a bare ionisation energy of 3.91 eV for BaTiO₃ and Se–O nearest across (its joined cell's furthest atom, of Se, moved 1.82 Å; less sure, for a field in a slab, a rearranged joined cell and a rearranged bare slab)"], "bonding": "shortest distance across 2.94 Å (Se–Ti, the film's atom first); contacts within 1.17 times their covalent radii and 0.7 Å of both atoms' shortest: Se–Ti 6.2 per nm² at 2.94–3.16 Å", "structure": {"cell_A": [[4.024, 4.013, 0.0], [-8.016, 4.013, 0.0], [0.0, 0.0, 57.6]], "symbols": "Ba O Ti O O Ba O Ti O O Ba O Ti O O Ba O Ti O O Ba O Ti O O Ba O Ti O O Ba O Ti O O Ba O Ti O O Ba O Ti O O Ba O Ti O O Ba O Ti O O Ba O Ti O O Ba O Ti O O Ba O Ti O O Ba O Ti O O Se W Se Se W Se Se W Se Se W Se Se W Se Se W Se Se W Se Se W Se Se W Se Se W Se Se W Se Se W Se Se W Se Se W Se Se W Se Se W Se Se W Se Se W Se Se W Se Se W Se", "substrate_atoms": 75, "positions_from_the_learned_potential_A": [[-4.0, 4.01, 7.04], [-1.94, 6.08, 6.99], [-2.02, 5.99, 8.88], [-1.96, 4.08, 8.89], [-3.93, 6.06, 8.89], [-4.0, 4.02, 10.93], [-1.94, 6.08, 10.92], [-2.03, 5.98, 12.89], [-1.95, 4.09, 12.89], [-3.92, 6.07, 12.89], [-4.0, 4.02, 14.88], [-1.94, 6.08, 14.88], [-2.03, 5.98, 16.86], [-1.95, 4.09, 16.86], [-3.92, 6.07, 16.86], [-4.0, 4.02, 18.85], [-1.94, 6.08, 18.85], [-2.05, 5.96, 20.81], [-1.94, 4.12, 20.83], [-3.89, 6.08, 20.83], [-4.0, 4.02, 22.89], [-1.92, 6.09, 22.82], [-2.04, 5.94, 24.71], [-1.92, 4.13, 24.77], [-3.83, 6.11, 24.82], [-3.99, 8.02, 7.04], [2.07, 2.06, 6.99], [-6.03, 5.99, 8.88], [-5.97, 4.08, 8.89], [0.07, 2.05, 8.89], [-8.01, 4.02, 10.93], [2.07, 2.06, 10.92], [1.97, 1.97, 12.89], [-5.96, 4.09, 12.89], [0.09, 2.06, 12.89], [0.01, 0.01, 14.88], [2.07, 2.06, 14.88], [1.97, 1.97, 16.86], [-5.96, 4.09, 16.86], [0.09, 2.06, 16.86], [0.01, 0.01, 18.85], [2.07, 2.06, 18.85], [1.95, 1.95, 20.81], [-5.95, 4.11, 20.83], [0.11, 2.06, 20.83], [-8.01, 4.02, 22.89], [-5.93, 6.09, 22.82], [1.93, 1.96, 24.71], [-5.92, 4.18, 24.82], [0.13, 2.09, 24.77], [0.02, 4.01, 7.04], [-1.95, 2.06, 6.99], [-2.03, 1.97, 8.88], [2.06, 4.08, 8.89], [-3.94, 2.05, 8.89], [0.02, 4.02, 10.93], [-1.95, 2.06, 10.92], [-2.04, 1.97, 12.89], [2.07, 4.09, 12.89], [-3.93, 2.06, 12.89], [0.02, 4.02, 14.88], [-1.95, 2.06, 14.88], [-2.04, 1.97, 16.86], [2.07, 4.09, 16.86], [-3.93, 2.06, 16.86], [0.02, 4.02, 18.85], [-1.95, 2.06, 18.85], [-2.06, 1.95, 20.82], [2.07, 4.11, 20.83], [-3.91, 2.06, 20.83], [0.01, 4.02, 22.88], [-1.94, 2.07, 22.81], [-2.06, 1.95, 24.71], [2.11, 4.15, 24.79], [-3.87, 2.09, 24.81], [-0.55, 3.39, 50.61], [-0.02, 1.52, 48.96], [-0.55, 3.39, 47.31], [0.0, 1.53, 43.99], [-0.54, 3.39, 42.34], [0.0, 1.53, 40.69], [-0.54, 3.4, 37.47], [-0.0, 1.53, 35.82], [-0.54, 3.4, 34.16], [1.32, 2.87, 30.95], [0.78, 4.72, 29.29], [1.35, 2.83, 27.68], [-2.96, 5.79, 50.61], [-2.42, 3.93, 48.96], [-2.96, 5.79, 47.31], [-2.4, 3.94, 43.99], [-2.94, 5.8, 42.34], [-2.4, 3.94, 40.69], [-2.94, 5.81, 37.47], [-2.4, 3.94, 35.82], [-2.94, 5.81, 34.16], [-1.07, 5.26, 30.95], [-5.65, 3.13, 29.34], [-1.1, 5.29, 27.68], [-3.77, 2.58, 50.61], [0.8, 4.73, 48.96], [-3.77, 2.58, 47.31], [0.81, 4.74, 43.99], [-3.75, 2.59, 42.34], [0.81, 4.74, 40.69], [-3.75, 2.6, 37.47], [0.81, 4.74, 35.82], [-3.75, 2.59, 34.16], [-1.89, 2.05, 30.94], [-2.44, 3.93, 29.32], [-1.88, 2.07, 27.67], [2.66, 4.19, 50.61], [-4.82, 6.34, 48.96], [2.66, 4.19, 47.31], [-4.8, 6.34, 43.99], [2.68, 4.2, 42.34], [-4.8, 6.35, 40.69], [2.67, 4.2, 37.47], [-4.8, 6.35, 35.82], [2.67, 4.2, 34.16], [-3.48, 7.68, 30.98], [-0.01, 1.5, 29.31], [-3.48, 7.67, 27.68], [-6.17, 4.99, 50.61], [-5.63, 3.13, 48.96], [-6.17, 4.99, 47.31], [-5.61, 3.13, 43.99], [-6.15, 5.0, 42.34], [-5.61, 3.14, 40.69], [-6.15, 5.0, 37.47], [-5.61, 3.14, 35.82], [-6.15, 5.0, 34.16], [-4.28, 4.46, 30.98], [-4.81, 6.32, 29.33], [-4.3, 4.46, 27.68]], "relaxed_positions_A": [[-4.0, 4.01, 7.04], [-1.94, 6.08, 6.99], [-2.02, 5.99, 8.88], [-1.96, 4.08, 8.89], [-3.93, 6.06, 8.89], [-4.0, 4.02, 10.93], [-1.94, 6.08, 10.92], [-2.03, 5.98, 12.89], [-1.95, 4.09, 12.89], [-3.92, 6.07, 12.89], [-4.0, 4.02, 14.88], [-1.94, 6.08, 14.88], [-2.03, 5.98, 16.86], [-1.95, 4.09, 16.86], [-3.92, 6.07, 16.86], [-4.0, 4.02, 18.85], [-1.94, 6.08, 18.85], [-2.05, 5.96, 20.81], [-1.94, 4.11, 20.83], [-3.9, 6.08, 20.83], [-4.0, 4.02, 22.9], [-1.93, 6.08, 22.83], [-2.04, 5.94, 24.7], [-1.92, 4.13, 24.78], [-3.84, 6.11, 24.82], [-3.99, 8.02, 7.04], [2.07, 2.06, 6.99], [-6.03, 5.99, 8.88], [-5.97, 4.08, 8.89], [0.07, 2.05, 8.89], [-8.01, 4.02, 10.93], [2.07, 2.06, 10.92], [1.97, 1.97, 12.89], [-5.96, 4.09, 12.89], [0.09, 2.06, 12.89], [0.01, 0.01, 14.88], [2.07, 2.06, 14.88], [1.97, 1.97, 16.86], [-5.96, 4.09, 16.86], [0.09, 2.06, 16.86], [0.01, 0.01, 18.85], [2.07, 2.06, 18.85], [1.95, 1.95, 20.82], [-5.95, 4.11, 20.83], [0.1, 2.06, 20.83], [-8.01, 4.01, 22.9], [-5.94, 6.08, 22.83], [1.93, 1.96, 24.71], [-5.92, 4.17, 24.82], [0.12, 2.08, 24.78], [0.02, 4.01, 7.04], [-1.95, 2.06, 6.99], [-2.03, 1.97, 8.88], [2.06, 4.08, 8.89], [-3.94, 2.05, 8.89], [0.02, 4.02, 10.93], [-1.95, 2.06, 10.92], [-2.04, 1.97, 12.89], [2.07, 4.09, 12.89], [-3.93, 2.06, 12.89], [0.02, 4.02, 14.88], [-1.95, 2.06, 14.88], [-2.04, 1.97, 16.86], [2.07, 4.09, 16.86], [-3.93, 2.06, 16.86], [0.02, 4.02, 18.85], [-1.95, 2.06, 18.85], [-2.06, 1.95, 20.83], [2.07, 4.11, 20.83], [-3.92, 2.06, 20.83], [0.01, 4.02, 22.88], [-1.94, 2.06, 22.81], [-2.07, 1.94, 24.71], [2.1, 4.15, 24.79], [-3.87, 2.09, 24.8], [-0.51, 3.44, 50.72], [0.03, 1.58, 49.07], [-0.51, 3.44, 47.42], [0.05, 1.58, 44.1], [-0.49, 3.45, 42.45], [0.05, 1.58, 40.8], [-0.5, 3.45, 37.58], [0.05, 1.59, 35.93], [-0.49, 3.45, 34.27], [1.33, 2.87, 30.93], [0.79, 4.73, 29.27], [1.36, 2.84, 27.65], [-2.91, 5.85, 50.72], [-2.37, 3.98, 49.07], [-2.91, 5.85, 47.42], [-2.35, 3.99, 44.1], [-2.89, 5.85, 42.45], [-2.35, 3.99, 40.8], [-2.9, 5.86, 37.58], [-2.36, 3.99, 35.93], [-2.9, 5.86, 34.27], [-1.06, 5.27, 30.94], [-5.64, 3.14, 29.31], [-1.1, 5.3, 27.65], [-3.72, 2.64, 50.72], [0.84, 4.79, 49.07], [-3.72, 2.64, 47.42], [0.86, 4.79, 44.1], [-3.7, 2.64, 42.45], [0.86, 4.79, 40.8], [-3.71, 2.65, 37.58], [0.86, 4.8, 35.93], [-3.71, 2.65, 34.27], [-1.89, 2.06, 30.92], [-2.43, 3.94, 29.29], [-1.87, 2.08, 27.64], [2.7, 4.24, 50.72], [-4.77, 6.39, 49.07], [2.7, 4.24, 47.42], [-4.75, 6.4, 44.1], [2.72, 4.25, 42.45], [-4.75, 6.4, 40.8], [2.72, 4.25, 37.58], [-4.76, 6.4, 35.93], [2.72, 4.25, 34.27], [-3.47, 7.69, 30.96], [-0.01, 1.51, 29.29], [-3.47, 7.68, 27.65], [-6.12, 5.04, 50.72], [-5.58, 3.18, 49.07], [-6.12, 5.04, 47.42], [-5.57, 3.19, 44.1], [-6.11, 5.05, 42.45], [-5.57, 3.19, 40.8], [-6.11, 5.06, 37.58], [-5.57, 3.19, 35.93], [-6.11, 5.06, 34.27], [-4.27, 4.47, 30.96], [-4.81, 6.33, 29.31], [-4.29, 4.47, 27.65]], "largest_force_eV_per_A": 0.018}, "notes_on_the_results": {"warnings": ["The joined cell has rearranged, moving an atom of Se in WSe₂ by 1.8 Å, and another search could end elsewhere.", "Alone, the slab of WSe₂ has rearranged, moving an atom of Se by 1.9 Å, much as in the joined cell. Its bare levels are that slab's, and the work is measured against it."]}, "run_times": ["structure search with the learned potential PET-MAD and D3 (135 atoms): 296 s on 16 vCPUs (AMD EPYC).", "r²SCAN+rVV10 potentials and edges of a bulk crystal in our DFT code, 2 runs (5 to 6 atoms): 6 to 17 s each on 16 vCPUs (AMD EPYC, Intel Xeon).", "HSE06 band edges of a bulk crystal in our DFT code, 2 runs (5 to 6 atoms): 15 to 19 s each on 16 vCPUs (AMD EPYC, Intel Xeon).", "r²SCAN+rVV10 relaxation of a slab in our DFT code, 5 runs (60 to 135 atoms): 94 to 1,443 s each on 16 vCPUs (Intel Xeon).", "r²SCAN+rVV10 single point of a slab in our DFT code, 5 runs (60 to 135 atoms): 41 to 1,013 s each on 16 vCPUs (AMD EPYC, Intel Xeon)."]}